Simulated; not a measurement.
{"property": "nucleation of a metal on a surface: a small cluster, flat against heaped", "metal": "Sn", "atoms": 2, "substrate": "bare ZrN(100)", "series": ["Sn clusters on bare ZrN(100), by the number of atoms", "Clusters of 2 atoms on bare ZrN(100), by the metal", "Clusters of 2 Sn atoms, by the substrate"], "slab": "The slab was cut from the bulk crystal, with 4 atomic layers. The lowest 2 are held at the bulk's places. Its cell has 104 atoms. ", "method": "Plane-wave PAW DFT, with a dipole correction, a 3×3 k-mesh and 0.15 eV of Gaussian smearing, from which the energies are extrapolated to none. r²SCAN+rVV10 (cutoff 510 eV) chose the structures. RPBE (510 eV) and PBEsol (510 eV) relaxed those again wherever they give a value, with no wider search. All are on r²SCAN+rVV10's lattice. In the DFT code each final energy had a search for lower electronic states with collinear spins, which doesn't try every magnetic order. There is no spin–orbit, zero-point or thermal term, and no vibrations were calculated. The free atom is in each method's lowest state, which needn't be the real atom's.", "search": "The learned potentials PET-MAD-S v1.6.0 and PET-OMat-S v1.0.0 (with D3) and a third one relaxed 350 random, grown and altered starts, and any that split or came within 4.3 Å of its periodic image was dropped. r²SCAN+rVV10 at 450 eV on a 2×2 k-mesh shifted off Γ began to relax 7 of their low structures, and went on with 2, of which 1 had the full settings. A potential also chose some of the relaxations' steps, but every structure here ends on DFT's own forces (at most 0.06 eV/Å, or 0.08 in the other relaxed methods).", "definitions": "A cluster is heaped if an atom sits on top of others, or stands over 1.2 Å above one and clearly further from the slab, so an upright one counts. Any other is called flat, and can be tilted, puckered or even three-dimensional. Either may be a saddle. One under which a bond of the slab has parted counts apart, as reacted. Reactions, alloying and defects weren't searched for. But for their difference, the energies are of the lower of flat and heaped, and a positive binding is a gain.", "known_errors": "This method missed our own marks against measurements. In r²SCAN+rVV10, dimers' binding on metals had a median error of 47% (0.09 eV; always guessing the measured median gives 34%), too strong in 6 of 14, with the right sign in 10 of 11 changes over 0.1 eV. Lone atoms' binding, nearly all on metals, had a median error of 26% (0.53 eV; always guessing the measured median gives 15%), too strong in 21 of 26, with the right sign in 48 of 62 changes over 0.1 eV. Whether the flat cluster of six is the lower gave the observed wetting in 50 of 59 pairs, and wrongly said 'wets' in 9 and 'does not wet' in 0, while guessing that metals alone are wetted gets 50. No nitride, silica or passivated face was among these. A search of twice the effort from another seed, on 25 random pairs of this sort, ended over 0.1 eV lower for 8 of 129 structures and as much higher for 1 (by at most 1.2 eV, or 11% of that one's binding against free atoms). It found 6 forms that the first hadn't, and missed 3. With a denser mesh (and a metal one layer thicker) or a wider sheet, the binding per atom of 12 clusters of four against free atoms moved by at most 0.09 eV (2%). Heaped less flat moved by at most 0.11 eV (10% of its mean size), but for one case whose new search missed the lowest heap, by 2.0 eV.", "doubts": ["Some of these results are doubtful; see the notes after them."], "energies_eV": {"binding per atom, against lone adatoms": {"r²SCAN+rVV10": -0.16, "RPBE": -0.05, "PBEsol": 0.02}, "binding of the last atom, against a lone adatom": {"r²SCAN+rVV10": -0.32, "RPBE": -0.1, "PBEsol": 0.05}, "binding per atom, against free atoms": {"r²SCAN+rVV10": 3.73, "RPBE": 2.79, "PBEsol": 3.72}}, "agreement_on_the_sign": {"binding per atom, against lone adatoms": "too close to tell, as a value is within 0.04 eV of zero"}, "forms_not_found": {"heaped": "Of the heaped structures that r²SCAN+rVV10 followed, 1 became flat."}, "structures_in_r²SCAN+rVV10": {"surface_cell_ang": [[11.67, 0.0], [0.0, 11.67]], "flat": {"shape": "a line", "raised_atoms": 0, "distances_between_neighbours_ang": [3.19], "each_atom's_nearest_in_the_slab_ang": ["N 2.24", "N 2.24"], "heights_over_the_clean_slab's_highest_atom_but_H_ang": [2.09, 2.09], "largest_move_of_a_slab_atom_but_H_ang": 0.15, "bader_charge_e": -0.58, "atoms'_Hirshfeld_moments_muB": [0.0, 0.0], "moment_of_the_cell_muB": 0.0, "work_function_eV": 3.05, "binding_within_the_cluster_lifted_off_and_frozen_eV": 2.07, "binding_of_that_frozen_cluster_to_the_slab_eV": 5.4, "distance_to_its_periodic_image_ang": 9.2, "atoms_from_its_middle_ang": ["Sn 0.88 1.33 0.00", "Sn -0.88 -1.33 0.00"], "nearest_slab_atoms_ang": ["N -0.88 -1.32 -2.24", "N 0.88 1.32 -2.24", "Zr 1.43 -0.95 -2.12", "Zr -1.42 0.95 -2.12", "Zr -3.19 -1.80 -2.16", "Zr 3.19 1.80 -2.16", "Zr -0.43 -3.65 -2.17", "Zr 0.43 3.65 -2.17"]}}, "lone_adatom": {"binding_against_the_free_atom_eV": {"r²SCAN+rVV10": 3.89, "RPBE": 2.84, "PBEsol": 3.7}, "in_r²SCAN+rVV10": {"each_atom's_nearest_in_the_slab_ang": ["N 2.24"], "heights_over_the_clean_slab's_highest_atom_but_H_ang": [2.04], "largest_move_of_a_slab_atom_but_H_ang": 0.19, "bader_charge_e": -0.59, "atoms'_Hirshfeld_moments_muB": [0.0], "moment_of_the_cell_muB": 0.0, "work_function_eV": 2.96}}, "free_atom's_unpaired_electrons": {"r²SCAN+rVV10": 2.0, "RPBE": 2.0, "PBEsol": 2.0}, "clean_slab_in_r²SCAN+rVV10": {"work_function_eV": 2.29}, "notes_on_the_results": {"doubts": ["The program questioned the state or energy of the free atom in PBEsol (fractionally_occupied_shell)."]}, "run_times": ["relaxations with a learned potential, and not DFT, 3 runs (105 to 106 atoms): 5 to 12 s each on one shared H100.", "search for a cluster's structures on the learned potential PET-MAD-S v1.6.0, 2 runs (105 to 106 atoms): 153 to 342 s each on 8 vCPUs (AMD EPYC, Intel Xeon).", "search for a cluster's structures on the learned potential PET-OMat-S v1.0.0, 2 runs (105 to 106 atoms): 210 to 464 s each on 8 vCPUs (AMD EPYC).", "r²SCAN+rVV10 points of a first look at a cluster, in the DFT code, 2 runs (105 to 106 atoms): 80 to 100 s each on 8 vCPUs (AMD EPYC).", "r²SCAN+rVV10 points of a first look at a cluster (first steps chosen on PET-MAD-S v1.6.0, corrected to them), in the DFT code, 2 runs (105 to 106 atoms): 127 to 147 s each on 8 vCPUs (AMD EPYC, AMD EPYC 9755).", "r²SCAN+rVV10 points of a first look at a cluster (first steps chosen on PET-OMat-S v1.0.0, corrected to them), in the DFT code, 7 runs (105 to 106 atoms): 122 to 368 s each on 8 vCPUs (AMD EPYC, AMD EPYC 9755, Intel Xeon).", "r²SCAN+rVV10 points that relax a cluster (first steps chosen on PET-OMat-S v1.0.0, corrected to them), in the DFT code, 2 runs (105 to 106 atoms): 412 to 1,210 s each on 8 vCPUs (Intel Xeon).", "r²SCAN+rVV10 points that relax a cluster, with the search for lower states (first steps chosen on PET-OMat-S v1.0.0, corrected to them), in the DFT code (106 atoms): 662 s on 32 vCPUs (Intel Xeon).", "RPBE points that relax a cluster, with the search for lower states (first steps chosen on PET-OMat-S v1.0.0, corrected to them), in the DFT code (106 atoms): 633 s on 32 vCPUs (Intel Xeon).", "PBEsol points that relax a cluster, with the search for lower states (first steps chosen on PET-OMat-S v1.0.0, corrected to them), in the DFT code (106 atoms): 276 s on 32 vCPUs (Intel Xeon).", "r²SCAN+rVV10 single points of a cluster lifted off its slab, with the search for lower states, in the DFT code (2 atoms): 71 s on 8 vCPUs (AMD EPYC 9755).", "r²SCAN+rVV10 relaxation of a clean slab (104 atoms): 687 s on 16 vCPUs (AMD EPYC).", "test of whether clusters break a slab's bonds, on the learned potential PET-MAD-S v1.6.0 (108 atoms): 123 s on 4 vCPUs (Intel Xeon).", "test of whether clusters break a slab's bonds, on the learned potential PET-OMat-S v1.0.0 (108 atoms): 97 s on 4 vCPUs (Intel Xeon).", "drawing of a cluster's random starts, 14 runs (105 to 110 atoms): 3 to 4 s each on 4 vCPUs (AMD EPYC, Intel Xeon).", "r²SCAN+rVV10 points that relax a cluster, with the search for lower states (first steps chosen on PET-MAD-S v1.6.0, corrected to them), in the DFT code (105 atoms): 744 s on 32 vCPUs (AMD EPYC).", "RPBE relaxation of a clean slab, 2 runs (104 atoms): 42 to 784 s each on 16 vCPUs (AMD EPYC).", "RPBE points that relax a cluster, with the search for lower states (first steps chosen on PET-MAD-S v1.6.0, corrected to them), in the DFT code (105 atoms): 198 s on 32 vCPUs (AMD EPYC).", "PBEsol relaxation of a clean slab, 2 runs (104 atoms): 45 to 915 s each on 16 vCPUs (AMD EPYC).", "PBEsol points that relax a cluster, with the search for lower states (first steps chosen on PET-MAD-S v1.6.0, corrected to them), in the DFT code (105 atoms): 241 s on 32 vCPUs (AMD EPYC).", "r²SCAN+rVV10 single point of a clean slab, with the search for lower states, in the DFT code (104 atoms): 641 s on 16 vCPUs (AMD EPYC).", "r²SCAN+rVV10 states of a free atom in the DFT code (1 atoms): 259 s on 8 vCPUs (AMD EPYC).", "RPBE single point of a clean slab, with the search for lower states, in the DFT code (104 atoms): 380 s on 16 vCPUs (AMD EPYC).", "RPBE states of a free atom in the DFT code (1 atoms): 86 s on 8 vCPUs (AMD EPYC).", "PBEsol single point of a clean slab, with the search for lower states, in the DFT code (104 atoms): 379 s on 16 vCPUs (AMD EPYC).", "PBEsol states of a free atom in the DFT code (1 atoms): 78 s on 8 vCPUs (AMD EPYC)."]}